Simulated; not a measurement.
{"series": "Wet etching by HF with H₃O⁺, with 3 further water molecules: M(OH)F(H₂O)–NHM(OH)₂(H₂O)", "what_changes": "the element M", "about": "These values are gathered from the members' own records, and the series may have further members that aren't given here. A pair of members is compared in the methods that have both. The methods disagree on it if two put it in opposite orders, each by more than any stated margin, and it's otherwise too close to tell if one is within that margin. Signs are counted likewise. A percentage is null where the mean size is within the margin. Agreement between methods doesn't show that they're right.", "quantities": [{"quantity": "the free-energy barrier at 25 °C, in kJ/mol, as the largest rise from the separate reactants, their complex or an intermediate", "methods_and_checks": ["Each cluster is a free molecule, whose name gives the bond that breaks after a dash, or as atoms 1 and 2 of its SMILES, and one step's rate isn't a film's etch rate. The functionals' values are def2-TZVPD single points by PySCF 2.15.1, in SMD water unless another continuum is named, on B3LYP-D4's structures, which a learned potential proposed, and with B3LYP-D4's vibrations. Any CCSD(T) is Psi4 1.11's DLPNO, with MP2's correction to the basis limit and ωB97M-V's solvation. The separate reactants are the cluster alone, and the etchant with its waters, each at 1 mol/L but for water, which is pure. Every method's barrier is along the path whose top is the lowest found by ωB97M-V, though it may start from a minimum beside that path, and every method's highest free energy is on that same path, which needn't be the lowest by the other methods. These calculations missed their check against measurements. ωB97M-V's barriers are 13 kJ/mol (17%) off on average for molecules in water, and order 49 of 53 clearly different pairs rightly, but its differences are about as far off as the measured ones are large. Against films' etch rates it's 27 kJ/mol (30%) off for Si, Ge and their compounds, and 44 (54%) too low for metals' oxides. It orders only 24 of 35 clear pairs of films rightly, and wrongly makes nitride faster than silica in dilute HF, and Ge slower than Si in H₂O₂.", "A metal starts with at most four neighbours here, fewer than it has in many solids, and so may react far more easily than its film. Its levels include its uptake of water, which is taken to be fast, so they aren't like for like with a nonmetal's. It can take up only the case's own few waters, which it shares with any second metal, so it may still have too few.", "The etchant's parts start together, and the cost of bringing them together from a dilute bath is left out."], "members": [{"member": "Al(OH)F(H₂O)–NHAl(OH)₂(H₂O)", "note": "Binding first. Its zero leaves out the coming together of HF and H₃O⁺ from a dilute bath, whose free energy is +21 kJ/mol by ωB97M-V at 1 mol/L, from three waters round each. The cluster's form has NH₂(Al)(Al) and OH(Al) in place of the named form's NH(Al)(Al) and OH₂(Al), since none was found that is clearly lower by ωB97M-V.", "ωB97M-V": 53.2, "PBE0-D3(BJ)": 60.8, "r²SCAN-D4": 53.4, "LC-ωPBE-D3(BJ)": 56.2, "ωB97M-V in C-PCM": 54.7}, {"member": "Ga(OH)F(H₂O)–NHGa(OH)₂(H₂O)", "note": "Binding first. Its zero leaves out the coming together of HF and H₃O⁺ from a dilute bath, whose free energy is +21 kJ/mol by ωB97M-V at 1 mol/L, from three waters round each. The cluster's form has NH₂(Ga)(Ga) and OH(Ga) in place of the named form's NH(Ga)(Ga) and OH₂(Ga), since none was found that is clearly lower by ωB97M-V.", "ωB97M-V": 73.1, "PBE0-D3(BJ)": 82.5, "r²SCAN-D4": 73.9, "LC-ωPBE-D3(BJ)": 79.4, "ωB97M-V in C-PCM": 81.1}, {"member": "In(OH)F(H₂O)–NHIn(OH)₂(H₂O)", "note": "Binding first. Its zero leaves out the coming together of HF and H₃O⁺ from a dilute bath, whose free energy is +21 kJ/mol by ωB97M-V at 1 mol/L, from three waters round each. The cluster's form has NH₂(In)(In) and OH(In) in place of the named form's NH(In)(In) and OH₂(In), since none was found that is clearly lower by ωB97M-V.", "ωB97M-V": 73.8, "PBE0-D3(BJ)": 87.8, "r²SCAN-D4": 74.0, "LC-ωPBE-D3(BJ)": 82.4, "ωB97M-V in C-PCM": 62.3}, {"member": "Sc(OH)F(H₂O)–NHSc(OH)₂(H₂O)", "note": "Binding first. Its zero leaves out the coming together of HF and H₃O⁺ from a dilute bath, whose free energy is +21 kJ/mol by ωB97M-V at 1 mol/L, from three waters round each. The cluster's form has NH₂(Sc)(Sc) and OH(Sc) in place of the named form's NH(Sc)(Sc) and OH₂(Sc), since none was found that is clearly lower by ωB97M-V.", "ωB97M-V": 58.7, "PBE0-D3(BJ)": 46.9, "r²SCAN-D4": 43.0, "LC-ωPBE-D3(BJ)": 53.2, "ωB97M-V in C-PCM": 66.0}], "agreement": {"margin": 4.0, "all methods": {"on_each_member's_sign": {"agree": 4, "disagree": 0}, "on_each_pair's_order": {"agree": 3, "disagree": 2, "too_close_to_tell": 1}}, "PBE0-D3(BJ) against ωB97M-V": {"on_each_member's_sign": {"agree": 4, "disagree": 0}, "on_each_pair's_order": {"agree": 4, "disagree": 1, "too_close_to_tell": 1}, "mean_difference": 4.8, "mean_absolute_difference_as_percent_of_the_mean_size": 16.5, "mean_absolute_difference_in_changes_between_members_as_percent_of_their_mean_size": 103.9}, "r²SCAN-D4 against ωB97M-V": {"on_each_member's_sign": {"agree": 4, "disagree": 0}, "on_each_pair's_order": {"agree": 4, "disagree": 1, "too_close_to_tell": 1}, "mean_difference": -3.62, "mean_absolute_difference_as_percent_of_the_mean_size": 6.5, "mean_absolute_difference_in_changes_between_members_as_percent_of_their_mean_size": 65.0}, "LC-ωPBE-D3(BJ) against ωB97M-V": {"on_each_member's_sign": {"agree": 4, "disagree": 0}, "on_each_pair's_order": {"agree": 4, "disagree": 0, "too_close_to_tell": 2}, "mean_difference": 3.1, "mean_absolute_difference_as_percent_of_the_mean_size": 9.0, "mean_absolute_difference_in_changes_between_members_as_percent_of_their_mean_size": 59.8}, "ωB97M-V in C-PCM against ωB97M-V": {"on_each_member's_sign": {"agree": 4, "disagree": 0}, "on_each_pair's_order": {"agree": 4, "disagree": 0, "too_close_to_tell": 2}, "mean_difference": 1.32, "mean_absolute_difference_as_percent_of_the_mean_size": 10.9, "mean_absolute_difference_in_changes_between_members_as_percent_of_their_mean_size": 84.4}}}, {"quantity": "the path's highest free energy above the separate reactants at 25 °C, in kJ/mol", "methods_and_checks": ["Each cluster is a free molecule, whose name gives the bond that breaks after a dash, or as atoms 1 and 2 of its SMILES, and one step's rate isn't a film's etch rate. The functionals' values are def2-TZVPD single points by PySCF 2.15.1, in SMD water unless another continuum is named, on B3LYP-D4's structures, which a learned potential proposed, and with B3LYP-D4's vibrations. Any CCSD(T) is Psi4 1.11's DLPNO, with MP2's correction to the basis limit and ωB97M-V's solvation. The separate reactants are the cluster alone, and the etchant with its waters, each at 1 mol/L but for water, which is pure. Every method's barrier is along the path whose top is the lowest found by ωB97M-V, though it may start from a minimum beside that path, and every method's highest free energy is on that same path, which needn't be the lowest by the other methods. These calculations missed their check against measurements. ωB97M-V's barriers are 13 kJ/mol (17%) off on average for molecules in water, and order 49 of 53 clearly different pairs rightly, but its differences are about as far off as the measured ones are large. Against films' etch rates it's 27 kJ/mol (30%) off for Si, Ge and their compounds, and 44 (54%) too low for metals' oxides. It orders only 24 of 35 clear pairs of films rightly, and wrongly makes nitride faster than silica in dilute HF, and Ge slower than Si in H₂O₂.", "A metal starts with at most four neighbours here, fewer than it has in many solids, and so may react far more easily than its film. Its levels include its uptake of water, which is taken to be fast, so they aren't like for like with a nonmetal's. It can take up only the case's own few waters, which it shares with any second metal, so it may still have too few.", "The etchant's parts start together, and the cost of bringing them together from a dilute bath is left out."], "members": [{"member": "Al(OH)F(H₂O)–NHAl(OH)₂(H₂O)", "ωB97M-V": -35.4, "PBE0-D3(BJ)": -14.9, "r²SCAN-D4": -31.4, "LC-ωPBE-D3(BJ)": -22.8, "ωB97M-V in C-PCM": -48.1}, {"member": "Ga(OH)F(H₂O)–NHGa(OH)₂(H₂O)", "ωB97M-V": 15.3, "PBE0-D3(BJ)": 28.6, "r²SCAN-D4": 15.3, "LC-ωPBE-D3(BJ)": 31.7, "ωB97M-V in C-PCM": 20.3}, {"member": "In(OH)F(H₂O)–NHIn(OH)₂(H₂O)", "ωB97M-V": -59.0, "PBE0-D3(BJ)": -20.5, "r²SCAN-D4": -57.6, "LC-ωPBE-D3(BJ)": -33.9, "ωB97M-V in C-PCM": -92.2}, {"member": "Sc(OH)F(H₂O)–NHSc(OH)₂(H₂O)", "ωB97M-V": -145.0, "PBE0-D3(BJ)": -118.6, "r²SCAN-D4": -131.8, "LC-ωPBE-D3(BJ)": -133.1, "ωB97M-V in C-PCM": -169.0}], "agreement": {"margin": 4.0, "all methods": {"on_each_member's_sign": {"agree": 4, "disagree": 0}, "on_each_pair's_order": {"agree": 6, "disagree": 0}}, "PBE0-D3(BJ) against ωB97M-V": {"on_each_member's_sign": {"agree": 4, "disagree": 0}, "on_each_pair's_order": {"agree": 6, "disagree": 0}, "mean_difference": 24.7, "mean_absolute_difference_as_percent_of_the_mean_size": 38.8, "mean_absolute_difference_in_changes_between_members_as_percent_of_their_mean_size": 16.2}, "r²SCAN-D4 against ωB97M-V": {"on_each_member's_sign": {"agree": 4, "disagree": 0}, "on_each_pair's_order": {"agree": 6, "disagree": 0}, "mean_difference": 4.65, "mean_absolute_difference_as_percent_of_the_mean_size": 7.3, "mean_absolute_difference_in_changes_between_members_as_percent_of_their_mean_size": 8.4}, "LC-ωPBE-D3(BJ) against ωB97M-V": {"on_each_member's_sign": {"agree": 4, "disagree": 0}, "on_each_pair's_order": {"agree": 6, "disagree": 0}, "mean_difference": 16.5, "mean_absolute_difference_as_percent_of_the_mean_size": 25.9, "mean_absolute_difference_in_changes_between_members_as_percent_of_their_mean_size": 8.6}, "ωB97M-V in C-PCM against ωB97M-V": {"on_each_member's_sign": {"agree": 4, "disagree": 0}, "on_each_pair's_order": {"agree": 6, "disagree": 0}, "mean_difference": -16.2, "mean_absolute_difference_as_percent_of_the_mean_size": 29.4, "mean_absolute_difference_in_changes_between_members_as_percent_of_their_mean_size": 25.0}}}]}